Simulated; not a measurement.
{"material": "P4₂/mnm RuIn₃(001) on Fm-3m ScN(100)", "family": "junctions of semiconductors and insulators", "design": {"substrate": "ScN", "film": "RuIn3", "fit": 1}, "method": "One abrupt interface between two stoichiometric slabs in vacuum, at 0 K, with the film strained to the substrate. Indices are on the axes of each space group's standard setting. Each crystal was relaxed beforehand in r²SCAN+rVV10 in VASP. The learned potential PET-MAD ranked its faces and endings, and with D3 chose the arrangement, and but for magnetic metals and some other magnets set the film's thinning and inner displacements and each slab's far face, which DFT holds as they are. r²SCAN+rVV10 in our DFT code (PAW, 480 eV, dipole correction) relaxed up to 6 Å on each side of the interface, and the same atoms of each slab alone, for up to three pairs of endings. The values are those of the pair with the highest work of separation less the cost of its two cuts, which is the potential's less what the bare slabs gain in DFT. Band edges are those of the unstrained bulk crystals in HSE06, plus any spin–orbit shift from r²SCAN in VASP, lined up by the atoms' potentials in each slab's middle, and followed to the interface along any field there.", "check_against_measurements": {"summary": "The valence offsets were compared with published measurements on 103 pairs, whatever face was measured, and the conduction offsets on 40, many of them derived from measured gaps. They were 0.91 and 0.93 eV off (root mean square). Half of the valence offsets were within 0.38 eV, but 19 missed by over 1 eV, and the worst by 3.9 eV. Sorted afterwards, those with a face that is said to be made neutral by a partly filled plane, or with a warning of a field, did no better than predicting no change, and those with a gap of over 6 eV were about 1.2 eV off. The work and the dipole are unchecked. About a fifth of the library was added after this comparison: most of its magnets, ordered alloys and semimetals, every crystal of over 24 atoms, and those with Pr, Nd or a noble gas.", "properties": {"valence offset": {"bar": "missed, with a mean error in a change of 0.92 eV, against a bar of 0.35 and 1.76 for predicting no change", "least_change_taken_as_resolved": "0.95 eV"}, "conduction offset": {"bar": "missed, with a mean error in a change of 0.70 eV, against a bar of 0.35 and 1.42 for predicting no change", "least_change_taken_as_resolved": "0.95 eV"}}}, "known_limit": "Our DFT code often warns that a k-mesh, which is shifted off Γ, lacks the crystal's symmetry. For 107 bulk crystals with that warning, the HSE06 gaps were within 0.1 eV of VASP's. Its effect on the slabs is untested.", "warnings": ["Nothing tests how far the two crystals would react in time, or whether this interface could be grown. Other faces, endings or oxygen contents can give very different values."], "caution": "Some of these results are doubtful; see the notes after them.", "substrate": {"formula": "ScN", "space_group": "Fm-3m", "lattice_lengths_A": [4.503, 4.503, 4.503], "face": "(100)", "cells_in_the_ending": 1, "outer_planes_before_relaxing": "ScN, ScN at 2.3 Å", "on_the_relaxed_bare_face": "each element's outermost atom lies at a depth of 0.0 Å for N and 0.0 Å for Sc", "hse06_gap_eV": 0.92, "r2scan_rvv10_gap_without_spin_orbit_coupling_eV": 0.32, "spin_orbit_coupling_included": false, "bare_ionisation_energy_eV": 4.22, "bare_electron_affinity_eV": 3.3}, "film": {"formula": "RuIn3", "space_group": "P4_2/mnm", "lattice_lengths_A": [7.008, 7.008, 7.279], "face": "(001)", "cells_in_the_ending": 1, "outer_planes_before_relaxing": "In₂, Ru₂In₂ at 1.9 Å (the cut goes through a plane of In₄, and leaves it partly filled, with In₂)", "on_the_relaxed_bare_face": "each element's outermost atom lies at a depth of 0.0 Å for In and 1.5 Å for Ru", "note": "The lattice lengths are the unstrained crystal's, and the bare levels the strained film's.", "hse06_gap_eV": 0.56, "r2scan_rvv10_gap_without_spin_orbit_coupling_eV": 0.38, "spin_orbit_coupling_included": true, "bare_ionisation_energy_eV": 4.31, "bare_electron_affinity_eV": 3.75}, "fit": "1 cell of RuIn₃(001) on 5 of ScN(100), with [010] along [01-3], in 50.7 Å² and 156 atoms; the film is strained by +1.6% and +1.6% in the plane and −1.6% along its normal", "values": {"valence_offset_eV": 0.7, "conduction_offset_eV": 0.33, "work_of_separation_J_per_m2": 0.98, "shortest_distance_across_A": 2.25, "interface_dipole_eV": 0.78, "alignment": "staggered (type II), with the lower conduction edge in ScN and the higher valence edge in RuIn₃"}, "standard_errors": {"valence_offset_eV": 0.2, "conduction_offset_eV": 0.2, "interface_dipole_eV": 0.2}, "definitions": {"valence_offset_eV": "The film's valence edge less the substrate's.", "conduction_offset_eV": "The film's conduction edge less the substrate's.", "work_of_separation_J_per_m2": "The energy to part the interface into two relaxed slabs, with the film still strained.", "shortest_distance_across_A": "The shortest distance between an atom of the substrate and one of the film.", "interface_dipole_eV": "How far joining raises the film's levels against the substrate's, from where a common vacuum level puts them.", "standard_errors": "Rough allowances for tied endings, a field in a slab, charge in r²SCAN's bands or a semimetal's gap on the k-mesh. They aren't statistical, and leave out the method's own error."}, "search": ["the learned potential PET-MAD, with D3's dispersion, relaxed 32 placings of 2 pairs of endings, and has a work of separation of 1.20 J/m² for this one", "ScN ends, before relaxing and in one cell of its face, in ScN, ScN at 2.3 Å", "RuIn₃ ends, before relaxing and in one cell of its face, in In₂, Ru₂In₂ at 1.9 Å (the cut goes through a plane of In₄, and leaves it partly filled, with In₂)"], "other_endings": ["in the same DFT with RuIn₃ ending in another arrangement of the same planes, which ranks 0.13 J/m² behind: valence offset +0.53 eV, conduction offset +0.17 eV, dipole +0.70 eV and work of separation 0.98 J/m², with a bare ionisation energy of 4.39 eV for RuIn₃ and In–N nearest across (its joined cell's furthest atom, of In, moved 0.80 Å; less sure, for a field in a slab, charge in r²SCAN's own bands and states deep in a bare slab's gap)"], "bonding": "shortest distance across 2.25 Å (In–N, the film's atom first); contacts within 1.17 times their covalent radii and 0.7 Å of both atoms' shortest: In–N 3.9 per nm² at 2.25–2.31 Å, Ru–Sc 3.9 per nm² at 3.33–3.36 Å, In–Sc 3.9 per nm² at 3.36–3.41 Å", "structure": {"cell_A": [[3.184, 6.369, 0.0], [-6.369, 3.184, 0.0], [0.0, 0.0, 60.48]], "symbols": "Sc N Sc N Sc N Sc N Sc N Sc N Sc N Sc N Sc N Sc N Sc N Sc N Sc N Sc N Sc N Sc N Sc N Sc N Sc N Sc N Sc N Sc N Sc N Sc N Sc N Sc N Sc N Sc N Sc N Sc N Sc N Sc N Sc N Sc N Sc N Sc N Sc N Sc N Sc N Sc N Sc N Sc N Sc N Sc N Sc N Sc N Sc N Sc N Sc N Sc N In In Ru Ru In In In In In In Ru Ru In In In In In In Ru Ru In In In In In In Ru Ru In In In In In In Ru Ru In In In In In In Ru Ru In In In In In In Ru Ru In In In In", "substrate_atoms": 100, "positions_from_the_learned_potential_A": [[-1.59, 4.78, 7.14], [-3.18, 3.18, 7.11], [-3.18, 3.18, 9.31], [-1.59, 4.78, 9.3], [-1.59, 4.78, 11.53], [-3.18, 3.18, 11.53], [-3.18, 3.18, 13.78], [-1.59, 4.78, 13.78], [-1.59, 4.78, 16.03], [-3.18, 3.18, 16.03], [-3.18, 3.18, 18.29], [-1.59, 4.78, 18.29], [-1.59, 4.78, 20.54], [-3.18, 3.18, 20.54], [-3.18, 3.18, 22.75], [-1.59, 4.78, 22.76], [-1.59, 4.78, 24.96], [-3.18, 3.19, 24.99], [-3.19, 3.13, 27.12], [-1.58, 4.79, 27.17], [-1.59, 7.96, 7.14], [-3.18, 6.37, 7.11], [-3.18, 6.37, 9.31], [-1.59, 7.96, 9.3], [-1.59, 7.96, 11.53], [-3.18, 6.37, 11.53], [-3.18, 6.37, 13.78], [-1.59, 7.96, 13.78], [-1.59, 7.96, 16.03], [-3.18, 6.37, 16.03], [-3.18, 6.37, 18.29], [-1.59, 7.96, 18.29], [-1.59, 7.96, 20.54], [-3.18, 6.37, 20.54], [-3.19, 6.37, 22.75], [-1.59, 7.96, 22.75], [-1.61, 7.98, 24.96], [-3.19, 6.37, 25.0], [-3.15, 6.42, 27.16], [-1.58, 7.96, 27.13], [-4.78, 4.78, 7.14], [-3.18, 9.55, 7.11], [-6.37, 3.18, 9.31], [-4.78, 4.78, 9.3], [-4.78, 4.78, 11.53], [0.0, 0.0, 11.53], [-6.37, 3.18, 13.78], [-4.78, 4.78, 13.78], [-4.78, 4.78, 16.03], [-6.37, 3.18, 16.03], [-6.37, 3.18, 18.29], [-4.78, 4.78, 18.29], [-4.78, 4.78, 20.54], [-6.37, 3.18, 20.54], [3.18, 6.37, 22.75], [-4.78, 4.78, 22.76], [-4.79, 4.78, 24.98], [3.18, 6.36, 25.0], [3.16, 6.36, 27.3], [-4.79, 4.77, 27.14], [1.59, 4.78, 7.14], [0.0, 3.18, 7.11], [0.0, 3.18, 9.31], [1.59, 4.78, 9.3], [1.59, 4.78, 11.53], [0.0, 3.18, 11.53], [0.0, 3.18, 13.78], [1.59, 4.78, 13.78], [1.59, 4.78, 16.03], [0.0, 3.18, 16.03], [0.0, 3.18, 18.29], [1.59, 4.78, 18.29], [1.59, 4.78, 20.54], [0.0, 3.18, 20.54], [0.0, 3.18, 22.75], [1.59, 4.78, 22.76], [1.59, 4.78, 24.98], [0.0, 3.19, 25.0], [-0.03, 3.16, 27.2], [1.59, 4.77, 27.24], [-1.59, 1.59, 7.14], [0.0, 6.37, 7.11], [0.0, 6.37, 9.31], [-1.59, 1.59, 9.3], [-1.59, 1.59, 11.53], [0.0, 6.37, 11.53], [0.0, 6.37, 13.78], [-1.59, 1.59, 13.78], [-1.59, 1.59, 16.03], [0.0, 6.37, 16.03], [0.0, 6.37, 18.29], [-1.59, 1.59, 18.29], [-1.59, 1.59, 20.54], [0.0, 6.37, 20.54], [0.0, 6.37, 22.75], [-1.59, 1.59, 22.75], [-1.57, 1.58, 24.97], [0.01, 6.36, 24.99], [0.01, 6.42, 27.14], [-1.6, 1.58, 27.14], [-2.77, 6.73, 53.26], [-5.16, 4.71, 53.37], [-2.78, 8.98, 51.85], [-0.61, 2.45, 51.68], [1.05, 4.49, 52.01], [-3.25, 2.53, 52.06], [1.53, 6.86, 50.21], [-5.01, 4.68, 50.15], [-2.24, 7.24, 49.99], [-1.32, 4.3, 50.0], [-3.25, 5.28, 48.28], [-0.25, 6.27, 48.28], [1.44, 4.19, 48.34], [-3.34, 2.58, 48.32], [-1.25, 4.3, 46.63], [-2.24, 7.25, 46.62], [-5.05, 4.68, 46.43], [1.56, 6.87, 46.43], [-2.83, 9.07, 44.74], [-0.66, 2.48, 44.74], [1.44, 4.18, 44.74], [-3.34, 2.59, 44.74], [1.56, 6.87, 43.04], [-5.05, 4.68, 43.04], [-2.24, 7.25, 42.85], [-1.24, 4.3, 42.85], [-3.23, 5.27, 41.16], [-0.26, 6.28, 41.15], [1.44, 4.18, 41.15], [-3.34, 2.59, 41.16], [-1.25, 4.3, 39.46], [-2.24, 7.25, 39.46], [-5.05, 4.68, 39.27], [1.56, 6.87, 39.27], [-2.83, 9.07, 37.57], [-0.66, 2.48, 37.57], [1.44, 4.18, 37.57], [-3.34, 2.59, 37.57], [1.56, 6.87, 35.88], [-5.05, 4.68, 35.88], [-2.24, 7.25, 35.69], [-1.24, 4.3, 35.68], [-3.24, 5.29, 34.03], [-0.26, 6.26, 34.03], [1.48, 4.24, 33.99], [-3.36, 2.57, 33.95], [-1.21, 4.24, 32.39], [-2.3, 7.18, 32.21], [-5.15, 4.75, 32.32], [1.46, 6.78, 32.05], [-2.8, 9.23, 30.6], [-0.64, 2.49, 30.48], [1.48, 4.59, 29.77], [-3.39, 2.22, 30.34], [-4.65, 4.85, 29.38], [-1.66, 4.81, 29.46]], "relaxed_positions_A": [[-1.59, 4.78, 7.14], [-3.18, 3.18, 7.11], [-3.18, 3.18, 9.31], [-1.59, 4.78, 9.3], [-1.59, 4.78, 11.53], [-3.18, 3.18, 11.53], [-3.18, 3.18, 13.78], [-1.59, 4.78, 13.78], [-1.59, 4.78, 16.03], [-3.18, 3.18, 16.03], [-3.18, 3.18, 18.29], [-1.59, 4.78, 18.29], [-1.59, 4.78, 20.54], [-3.18, 3.18, 20.54], [-3.18, 3.18, 22.77], [-1.59, 4.78, 22.78], [-1.59, 4.78, 25.01], [-3.18, 3.2, 25.02], [-3.2, 3.12, 27.18], [-1.57, 4.79, 27.23], [-1.59, 7.96, 7.14], [-3.18, 6.37, 7.11], [-3.18, 6.37, 9.31], [-1.59, 7.96, 9.3], [-1.59, 7.96, 11.53], [-3.18, 6.37, 11.53], [-3.18, 6.37, 13.78], [-1.59, 7.96, 13.78], [-1.59, 7.96, 16.03], [-3.18, 6.37, 16.03], [-3.18, 6.37, 18.29], [-1.59, 7.96, 18.29], [-1.59, 7.96, 20.54], [-3.18, 6.37, 20.54], [-3.19, 6.37, 22.77], [-1.59, 7.96, 22.77], [-1.61, 7.98, 25.0], [-3.19, 6.37, 25.03], [-3.16, 6.41, 27.2], [-1.58, 7.95, 27.15], [-4.78, 4.78, 7.14], [-3.18, 9.55, 7.11], [-6.37, 3.18, 9.31], [-4.78, 4.78, 9.3], [-4.78, 4.78, 11.53], [0.0, 0.0, 11.53], [-6.37, 3.18, 13.78], [-4.78, 4.78, 13.78], [-4.78, 4.78, 16.03], [-6.37, 3.18, 16.03], [-6.37, 3.18, 18.29], [-4.78, 4.78, 18.29], [-4.78, 4.78, 20.54], [-6.37, 3.18, 20.54], [3.18, 6.37, 22.78], [-4.78, 4.78, 22.77], [-4.79, 4.77, 25.03], [3.18, 6.37, 25.02], [3.16, 6.36, 27.35], [-4.79, 4.77, 27.18], [1.59, 4.78, 7.14], [0.0, 3.18, 7.11], [0.0, 3.18, 9.31], [1.59, 4.78, 9.3], [1.59, 4.78, 11.53], [0.0, 3.18, 11.53], [0.0, 3.18, 13.78], [1.59, 4.78, 13.78], [1.59, 4.78, 16.03], [0.0, 3.18, 16.03], [0.0, 3.18, 18.29], [1.59, 4.78, 18.29], [1.59, 4.78, 20.54], [0.0, 3.18, 20.54], [0.0, 3.19, 22.78], [1.59, 4.77, 22.78], [1.59, 4.78, 25.02], [-0.01, 3.19, 25.04], [-0.03, 3.18, 27.26], [1.59, 4.77, 27.28], [-1.59, 1.59, 7.14], [0.0, 6.37, 7.11], [0.0, 6.37, 9.31], [-1.59, 1.59, 9.3], [-1.59, 1.59, 11.53], [0.0, 6.37, 11.53], [0.0, 6.37, 13.78], [-1.59, 1.59, 13.78], [-1.59, 1.59, 16.03], [0.0, 6.37, 16.03], [0.0, 6.37, 18.29], [-1.59, 1.59, 18.29], [-1.59, 1.59, 20.54], [0.0, 6.37, 20.54], [-0.0, 6.37, 22.77], [-1.6, 1.59, 22.77], [-1.57, 1.58, 25.01], [0.0, 6.35, 25.03], [0.01, 6.42, 27.2], [-1.62, 1.59, 27.18], [-2.74, 6.73, 53.34], [-5.13, 4.7, 53.45], [-2.75, 8.98, 51.93], [-0.59, 2.45, 51.76], [1.08, 4.49, 52.09], [-3.22, 2.52, 52.14], [1.56, 6.86, 50.29], [-4.98, 4.68, 50.23], [-2.21, 7.23, 50.07], [-1.29, 4.3, 50.08], [-3.22, 5.27, 48.36], [-0.23, 6.26, 48.36], [1.46, 4.18, 48.42], [-3.31, 2.57, 48.4], [-1.22, 4.29, 46.71], [-2.21, 7.24, 46.7], [-5.02, 4.67, 46.51], [1.58, 6.87, 46.51], [-2.81, 9.06, 44.82], [-0.63, 2.48, 44.82], [1.47, 4.18, 44.82], [-3.31, 2.59, 44.82], [1.58, 6.87, 43.12], [-5.02, 4.68, 43.12], [-2.21, 7.24, 42.93], [-1.22, 4.29, 42.93], [-3.2, 5.26, 41.23], [-0.23, 6.27, 41.23], [1.47, 4.18, 41.23], [-3.31, 2.58, 41.24], [-1.22, 4.29, 39.54], [-2.21, 7.24, 39.54], [-5.02, 4.67, 39.35], [1.58, 6.87, 39.35], [-2.81, 9.06, 37.65], [-0.63, 2.48, 37.65], [1.47, 4.18, 37.65], [-3.31, 2.59, 37.65], [1.58, 6.87, 35.96], [-5.02, 4.68, 35.96], [-2.21, 7.24, 35.77], [-1.22, 4.29, 35.76], [-3.22, 5.27, 34.08], [-0.24, 6.26, 34.08], [1.53, 4.25, 34.07], [-3.33, 2.56, 34.05], [-1.19, 4.25, 32.45], [-2.28, 7.17, 32.3], [-5.12, 4.73, 32.37], [1.49, 6.78, 32.11], [-2.8, 9.23, 30.67], [-0.62, 2.51, 30.47], [1.45, 4.53, 29.97], [-3.39, 2.19, 30.46], [-4.65, 4.82, 29.43], [-1.74, 4.82, 29.54]], "largest_force_eV_per_A": 0.021}, "notes_on_the_results": {"warnings": ["Alone, the slab of RuIn₃ has states deep in its gap, as a face that isn't fully reconstructed does. Its bare levels, the dipole and the work may therefore be far from a real surface's, and so may the line-up where the crystals hardly bond.", "In r²SCAN's narrower gaps the two crystals' bands overlap, so charge that passes between them may make the offsets too small.", "The joined cell has rearranged, moving an atom of In in RuIn₃ by 1.2 Å, and another search could end elsewhere."]}, "run_times": ["structure search with the learned potential PET-MAD and D3 (156 atoms): 288 s on 16 vCPUs (AMD EPYC).", "r²SCAN+rVV10 potentials and edges of a bulk crystal in our DFT code, 2 runs (2 to 16 atoms): 3 to 7 s each on 16 vCPUs (AMD EPYC).", "HSE06 band edges of a bulk crystal in our DFT code (2 atoms): 4 s on 16 vCPUs (AMD EPYC).", "HSE06 band edges of a bulk crystal in our DFT code (16 atoms): 5 s on 60 vCPUs (AMD EPYC).", "r²SCAN+rVV10 relaxation of a slab in our DFT code, 5 runs (56 to 156 atoms): 75 to 722 s each on 16 vCPUs (Intel Xeon).", "r²SCAN+rVV10 single point of a slab in our DFT code, 5 runs (56 to 156 atoms): 59 to 668 s each on 16 vCPUs (Intel Xeon)."]}